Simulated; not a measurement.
{"formula": "Na2EuZnSb2", "space_group": "Pmc2_1", "property": "magnetic ground state among collinear orders", "method": {"name": "r²SCAN+rVV10", "program": "dft", "known_error": "On compounds whose moments are Eu's in our tests, it told rightly whether a magnet has a net moment or is an antiferromagnet in 40 of 65, gave a net moment to 25 of the 51 antiferromagnets, and gave moments to all 6 that have no magnetic order. Its competing phases and elements may have used any of our builds. Put on one zero, their energies agreed within 0.13 meV per atom in nine of ten, but about one magnetic run in fifty ended in another state."}, "notes": ["The moments are spins alone, and a site's is that within a sphere whose radius is about 0.4 of its atom's shortest bond.", "A label such as Sb2 counts that element's sites, in the structure's order.", "The values with spin–orbit coupling rest on a further run, with no atom moved and the spins started along c. All the others leave it out.", "The polarisation is averaged over about 0.1 eV.", "r²SCAN can make the volume of a compound of divalent Eu 5% too small."], "caution": "Some of these results are doubtful; see the notes after them.", "values": {"magnetic_order": "ferromagnetic", "kind_of_order_is_decided_in_this_method": false, "net_moment_μB_per_formula_unit": 6.99, "magnetisation_T": 0.51, "site_moments_μB": {"Eu": 6.86, "Sb2": -0.04}, "spin_polarisation_at_fermi_level_percent": 75, "with_spin_orbit": {"sizes_of_spin_moments_μB": {"Eu": 6.82}, "net_spin_moment_μB_per_formula_unit": 6.96}, "without_it_on_the_same_k_points": {"sizes_of_spin_moments_μB": {"Eu": 6.86}, "net_spin_moment_μB_per_formula_unit": 6.98}, "list_of_orders": [{"order": "parallel spins", "energy_meV_per_magnetic_atom": 0}, {"order": "spins opposed in none of the Eu–Eu pairs at 3.99 Å, none at 4.63 Å and all at 8.84 Å", "energy_meV_per_magnetic_atom": 0.2}, {"order": "spins opposed in none of the Eu–Eu pairs at 3.99 Å, all at 4.63 Å and none at 8.84 Å", "energy_meV_per_magnetic_atom": 4.5}, {"order": "spins opposed in none of the Eu–Eu pairs at 3.99 Å, all at 4.63 Å and all at 8.84 Å", "energy_meV_per_magnetic_atom": 4.6}, {"order": "spins opposed in all of the Eu–Eu pairs at 3.99 Å, none at 4.63 Å and all at 8.84 Å", "energy_meV_per_magnetic_atom": 11.9}]}, "structure": {"cell": {"a": 4.632, "b": 8.84, "c": 7.828}, "sites": [["Na", "2a", 0, 0.1557, 0], ["Na", "2b", 0.5, 0.0808, 0.324], ["Eu", "2a", 0, 0.4557, 0.3453], ["Zn", "2b", 0.5, 0.3233, 0.6956], ["Sb", "2a", 0, 0.1762, 0.6104], ["Sb", "2b", 0.5, 0.3738, 0.066]], "relaxed_in": "r²SCAN+rVV10", "starting_structure": "a guess, made by putting other elements into another crystal's structure, and relaxing or resizing it with learned potentials"}, "ground_state": {"method": "r²SCAN+rVV10", "program": "dft", "energy_above_hull_meV_per_atom": 0}, "notes_on_the_results": {"notes": ["By their coarse meshes of k-points, the list's energies can be several meV off.", "The magnetic order is undecided, since the lowest states are too close to rank with confidence. One of them has opposed spins and no net moment, and the values are for another.", "This is the lowest state found from 12 collinear starts. The list's distances and energies, per Eu, are from rougher runs with fewer k-points, on the structure relaxed from parallel spins. With the full k-points, and relaxed only where that promised a gain, the best other state lies 0.1 meV per Eu higher. The list leaves out further states, from +7.4 up.", "It isn't a half-metal: the minority spin has a gap of 0.49 eV, but the Fermi level lies 0.23 eV above it. r²SCAN puts europium's filled 4f states too high, which often closes a gap, and then makes its magnetic order and spin polarisation unreliable. In that functional the crystal's electrons nearly fill whole bands, so the real one may well be a semiconductor.", "Spin–orbit coupling takes the ground state's density of states at the Fermi level from 0.07 to 0.20 per eV per atom.", "r²SCAN+rVV10 can choose the wrong magnetic order in a metal."]}}